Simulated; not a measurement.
{"material": "C2/c Rb₂PaF₇(001) on P2/c GdTaO₄(11-1)", "family": "junctions of semiconductors and insulators", "design": {"substrate": "GdTaO4", "film": "Rb2PaF7", "fit": 1}, "method": "One abrupt interface between two stoichiometric slabs in vacuum, at 0 K, with the film strained to the substrate. Indices are on the axes of each space group's standard setting. Each crystal was relaxed beforehand in r²SCAN+rVV10 in VASP. The learned potential PET-MAD ranked its faces and endings, and with D3 chose the arrangement, and but for magnetic metals and some other magnets set the film's thinning and inner displacements and each slab's far face, which DFT holds as they are. r²SCAN+rVV10 in our DFT code (PAW, 480 eV, dipole correction) relaxed up to 6 Å on each side of the interface, and the same atoms of each slab alone, for up to three pairs of endings. The values are those of the pair with the highest work of separation less the cost of its two cuts, which is the potential's less what the bare slabs gain in DFT. Band edges are those of the unstrained bulk crystals in HSE06, plus any spin–orbit shift from r²SCAN in VASP, lined up by the atoms' potentials in each slab's middle, and followed to the interface along any field there.", "check_against_measurements": {"summary": "The valence offsets were compared with published measurements on 103 pairs, whatever face was measured, and the conduction offsets on 40, many of them derived from measured gaps. They were 0.91 and 0.93 eV off (root mean square). Half of the valence offsets were within 0.38 eV, but 19 missed by over 1 eV, and the worst by 3.9 eV. Sorted afterwards, those with a face that is said to be made neutral by a partly filled plane, or with a warning of a field, did no better than predicting no change, and those with a gap of over 6 eV were about 1.2 eV off. The work and the dipole are unchecked. About a fifth of the library was added after this comparison: most of its magnets, ordered alloys and semimetals, every crystal of over 24 atoms, and those with Pr, Nd or a noble gas.", "properties": {"valence offset": {"bar": "missed, with a mean error in a change of 0.92 eV, against a bar of 0.35 and 1.76 for predicting no change", "least_change_taken_as_resolved": "0.95 eV"}, "conduction offset": {"bar": "missed, with a mean error in a change of 0.70 eV, against a bar of 0.35 and 1.42 for predicting no change", "least_change_taken_as_resolved": "0.95 eV"}}}, "known_limit": "Where our DFT code holds a lanthanide's 4f shell in the core, it uses pslibrary's PAW files with an added f projector. That projector was set by agreement with VASP, so a repeat in VASP isn't wholly independent.", "warnings": ["The 4f electrons of Gd are held in the core, as for a trivalent atom, by pslibrary's PAW files with an added f projector that was set by agreement with VASP.", "Nothing tests how far the two crystals would react in time, or whether this interface could be grown. Other faces, endings or oxygen contents can give very different values."], "caution": "Some of these results are doubtful; see the notes after them.", "substrate": {"formula": "GdTaO4", "space_group": "P2/c", "lattice_lengths_A": [5.141, 5.462, 5.326], "face": "(11-1)", "cells_in_the_ending": 1, "outer_planes_before_relaxing": "O₃, Gd₂TaO at 1.0 Å, TaO at 1.3 Å, O₃ at 2.0 Å", "on_the_relaxed_bare_face": "each element's outermost atom lies at a depth of 0.0 Å for O, 1.1 Å for Ta and 1.1 Å for Gd", "hse06_gap_eV": 5.6, "r2scan_rvv10_gap_without_spin_orbit_coupling_eV": 4.54, "spin_orbit_coupling_included": true, "bare_ionisation_energy_eV": 8.11, "bare_electron_affinity_eV": 2.51}, "film": {"formula": "Rb2PaF7", "space_group": "C2/c", "lattice_lengths_A": [13.998, 6.902, 8.129], "face": "(001)", "cells_in_the_ending": 1, "outer_planes_before_relaxing": "F, RbF at 0.6 Å, PaF₂ at 1.5 Å, F at 1.9 Å (the cut goes through a plane of F₂, and leaves it partly filled, with F)", "on_the_relaxed_bare_face": "each element's outermost atom lies at a depth of 0.0 Å for F, 0.8 Å for Rb and 1.8 Å for Pa", "note": "The lattice lengths are the unstrained crystal's, and the bare levels the strained film's.", "hse06_gap_eV": 5.92, "r2scan_rvv10_gap_without_spin_orbit_coupling_eV": 4.66, "spin_orbit_coupling_included": true, "bare_ionisation_energy_eV": 9.37, "bare_electron_affinity_eV": 3.44}, "fit": "1 cell of Rb₂PaF₇(001) on 1 of GdTaO₄(11-1), with [010] along [101], in 46.7 Å² and 132 atoms; the film is strained by +1.0% and −4.2% in the plane and +1.9% along its normal", "values": {"valence_offset_eV": -2.26, "conduction_offset_eV": -1.94, "work_of_separation_J_per_m2": 0.98, "shortest_distance_across_A": 2.05, "interface_dipole_eV": -1.0, "alignment": "staggered (type II), with the lower conduction edge in Rb₂PaF₇ and the higher valence edge in GdTaO₄"}, "standard_errors": {}, "definitions": {"valence_offset_eV": "The film's valence edge less the substrate's.", "conduction_offset_eV": "The film's conduction edge less the substrate's.", "work_of_separation_J_per_m2": "The energy to part the interface into two relaxed slabs, with the film still strained.", "shortest_distance_across_A": "The shortest distance between an atom of the substrate and one of the film.", "interface_dipole_eV": "How far joining raises the film's levels against the substrate's, from where a common vacuum level puts them."}, "search": ["the learned potential PET-MAD, with D3's dispersion, relaxed 32 placings, and has a work of separation of 1.10 J/m² for this one", "GdTaO₄ ends, before relaxing and in one cell of its face, in O₃, Gd₂TaO at 1.0 Å, TaO at 1.3 Å, O₃ at 2.0 Å", "Rb₂PaF₇ ends, before relaxing and in one cell of its face, in F, RbF at 0.6 Å, PaF₂ at 1.5 Å, F at 1.9 Å (the cut goes through a plane of F₂, and leaves it partly filled, with F)", "the potential has no spin, and was given Y in place of Gd"], "other_endings": [], "bonding": "shortest distance across 2.05 Å (F–Ta, the film's atom first); contacts within 1.17 times their covalent radii and 0.7 Å of both atoms' shortest: F–Ta 2.1 per nm² at 2.05 Å, Pa–O 2.1 per nm² at 2.13 Å, F–Gd 4.3 per nm² at 2.29–2.48 Å, Rb–O 4.3 per nm² at 2.81–3.06 Å", "structure": {"cell_A": [[6.959, 0.0, 0.0], [3.341, 6.716, 0.0], [0.0, 0.0, 53.76]], "symbols": "O O O O Ta Gd Gd Ta O O O O O O O O Ta Gd Gd Ta O O O O O O O O Ta Gd Gd Ta O O O O O O O O Ta Gd Gd Ta O O O O O O O O Ta Gd Gd Ta O O O O O O O O Ta Gd Gd Ta O O O O F F Rb F Pa F F Rb F F F F Rb F Pa F F Rb F F F F Rb F Pa F F Rb F F F F Rb F Pa F F Rb F F F F Rb F Pa F F Rb F F F F Rb F Pa F F Rb F F", "substrate_atoms": 72, "positions_from_the_learned_potential_A": [[2.69, 3.65, 7.12], [6.58, 4.02, 7.56], [5.07, 6.42, 7.44], [4.56, 0.16, 7.86], [8.35, 2.98, 8.26], [3.04, 6.04, 8.26], [4.83, 2.5, 8.34], [6.46, 5.74, 8.38], [6.94, 1.6, 8.24], [2.73, 2.03, 9.2], [8.3, 4.57, 9.31], [4.66, 4.6, 9.34], [6.35, 6.18, 10.33], [9.95, 6.36, 10.51], [5.13, 2.01, 10.54], [7.84, 2.49, 11.19], [4.65, 5.11, 11.24], [3.0, 1.57, 11.38], [8.13, 4.82, 11.52], [6.49, 1.28, 11.6], [3.29, 3.91, 11.67], [6.02, 4.37, 12.27], [1.22, 0.07, 12.32], [4.77, 0.2, 12.5], [6.37, 1.76, 13.52], [2.96, 1.88, 13.7], [8.45, 4.31, 13.75], [4.22, 4.76, 14.39], [4.66, 0.69, 14.42], [6.33, 3.86, 14.55], [1.18, 0.37, 14.65], [2.85, 3.54, 14.78], [6.64, 6.19, 14.81], [9.37, 6.64, 15.45], [4.56, 2.35, 15.5], [8.11, 2.47, 15.68], [2.75, 4.03, 16.7], [6.3, 4.16, 16.88], [4.83, 6.58, 16.93], [4.22, 0.32, 17.57], [8.0, 2.96, 17.6], [9.67, 6.14, 17.73], [4.52, 2.64, 17.83], [6.19, 5.82, 17.96], [6.64, 1.74, 17.99], [2.41, 2.2, 18.62], [7.9, 4.62, 18.68], [4.49, 4.75, 18.86], [6.09, 6.3, 19.88], [9.64, 6.44, 20.01], [4.81, 2.15, 20.08], [7.56, 2.59, 20.7], [4.38, 5.22, 20.77], [2.71, 1.69, 20.87], [7.86, 4.9, 21.02], [6.19, 1.39, 21.09], [3.0, 4.02, 21.14], [5.75, 4.48, 21.8], [0.92, 0.16, 21.83], [4.49, 0.28, 21.98], [6.1, 1.89, 22.98], [2.64, 1.99, 23.1], [8.14, 4.34, 23.3], [3.93, 4.82, 23.93], [4.37, 0.78, 23.9], [6.02, 3.93, 24.1], [0.84, 0.38, 24.1], [2.58, 3.55, 24.28], [6.31, 6.32, 24.4], [5.73, 0.04, 24.85], [4.27, 2.44, 24.91], [7.99, 2.37, 25.19], [5.56, 5.9, 46.64], [2.25, 2.1, 45.99], [4.93, 3.05, 45.78], [3.57, 5.57, 45.05], [1.88, 0.28, 44.84], [4.06, 0.38, 44.91], [7.0, 1.52, 44.68], [8.48, 4.12, 43.95], [6.0, 5.18, 43.75], [2.38, 1.54, 43.16], [4.28, 3.36, 43.11], [4.08, 6.4, 42.53], [5.19, 0.78, 42.35], [6.56, 3.29, 41.73], [4.83, 4.61, 41.43], [2.61, 4.51, 41.42], [6.52, 5.98, 41.16], [1.69, 1.73, 40.47], [4.19, 2.79, 40.23], [4.2, 5.86, 39.79], [5.96, 1.08, 39.61], [5.96, 4.15, 39.18], [8.47, 5.21, 38.94], [3.63, 0.98, 38.29], [5.29, 2.36, 38.01], [7.52, 2.41, 38.02], [3.58, 3.69, 37.74], [4.95, 6.21, 37.06], [6.06, 0.62, 36.81], [5.9, 3.63, 36.39], [7.69, 5.57, 36.22], [4.19, 1.87, 35.8], [1.68, 3.0, 35.55], [3.05, 5.52, 34.87], [4.96, 0.13, 34.6], [2.73, 0.08, 34.59], [6.62, 1.51, 34.32], [5.12, 3.99, 33.67], [7.62, 5.06, 33.43], [4.29, 1.41, 32.99], [2.43, 3.35, 32.81], [9.39, 6.41, 32.38], [1.6, 0.76, 32.14], [7.04, 3.23, 31.45], [8.73, 4.6, 31.2], [3.99, 4.75, 31.12], [7.03, 5.94, 30.85], [5.04, 1.72, 30.41], [2.5, 2.88, 30.08], [9.19, 5.78, 29.41], [0.82, 1.02, 29.12], [7.4, 3.89, 28.7], [4.39, 4.57, 28.16], [2.94, 2.05, 27.61], [7.79, 2.22, 27.35], [5.7, 1.85, 27.62], [2.38, 4.2, 26.19], [7.55, 6.33, 27.25], [1.06, 0.14, 26.53], [6.37, 4.08, 26.28]], "relaxed_positions_A": [[2.69, 3.65, 7.12], [6.58, 4.02, 7.56], [5.07, 6.42, 7.44], [4.56, 0.16, 7.86], [8.35, 2.98, 8.26], [3.04, 6.04, 8.26], [4.83, 2.5, 8.34], [6.46, 5.74, 8.38], [6.94, 1.6, 8.24], [2.73, 2.03, 9.2], [8.3, 4.57, 9.31], [4.66, 4.6, 9.34], [6.35, 6.18, 10.33], [9.95, 6.36, 10.51], [5.13, 2.01, 10.54], [7.84, 2.49, 11.19], [4.65, 5.11, 11.24], [3.0, 1.57, 11.38], [8.13, 4.82, 11.52], [6.49, 1.28, 11.6], [3.29, 3.91, 11.67], [6.02, 4.37, 12.27], [1.22, 0.07, 12.32], [4.77, 0.2, 12.5], [6.37, 1.76, 13.52], [2.96, 1.88, 13.7], [8.45, 4.31, 13.75], [4.22, 4.76, 14.39], [4.66, 0.69, 14.42], [6.33, 3.86, 14.55], [1.18, 0.37, 14.65], [2.85, 3.54, 14.78], [6.64, 6.19, 14.81], [9.37, 6.64, 15.45], [4.56, 2.35, 15.5], [8.11, 2.47, 15.68], [2.75, 4.03, 16.7], [6.3, 4.16, 16.88], [4.83, 6.58, 16.93], [4.22, 0.32, 17.57], [8.0, 2.96, 17.6], [9.67, 6.14, 17.73], [4.52, 2.64, 17.83], [6.19, 5.82, 17.96], [6.64, 1.74, 17.99], [2.41, 2.2, 18.62], [7.9, 4.62, 18.68], [4.49, 4.75, 18.86], [6.09, 6.3, 19.88], [9.63, 6.43, 20.06], [4.83, 2.16, 20.12], [7.55, 2.59, 20.73], [4.38, 5.23, 20.78], [2.71, 1.69, 20.9], [7.86, 4.92, 21.02], [6.19, 1.38, 21.13], [3.02, 4.03, 21.18], [5.73, 4.5, 21.84], [0.93, 0.17, 21.85], [4.47, 0.31, 22.02], [6.11, 1.89, 23.03], [2.62, 2.0, 23.18], [8.17, 4.36, 23.34], [3.92, 4.84, 24.02], [4.37, 0.81, 23.94], [6.04, 3.95, 24.15], [0.85, 0.41, 24.14], [2.58, 3.57, 24.35], [6.33, 6.33, 24.47], [5.71, 0.04, 24.91], [4.26, 2.46, 24.97], [7.95, 2.44, 25.26], [5.54, 5.94, 46.59], [2.24, 2.14, 45.95], [4.92, 3.09, 45.73], [3.55, 5.61, 45.0], [1.86, 0.32, 44.79], [4.04, 0.42, 44.86], [6.99, 1.56, 44.63], [8.47, 4.16, 43.91], [5.99, 5.22, 43.71], [2.36, 1.58, 43.11], [4.26, 3.4, 43.07], [4.06, 6.44, 42.48], [5.18, 0.82, 42.3], [6.54, 3.33, 41.68], [4.82, 4.65, 41.38], [2.6, 4.55, 41.37], [6.5, 6.02, 41.11], [1.67, 1.77, 40.42], [4.18, 2.83, 40.18], [4.18, 5.9, 39.75], [5.94, 1.12, 39.56], [5.95, 4.19, 39.13], [8.45, 5.25, 38.89], [3.62, 1.02, 38.24], [5.27, 2.4, 37.96], [7.5, 2.45, 37.97], [3.57, 3.73, 37.69], [4.93, 6.25, 37.01], [6.05, 0.66, 36.77], [5.88, 3.67, 36.34], [7.68, 5.61, 36.17], [4.17, 1.91, 35.75], [1.67, 3.04, 35.5], [3.03, 5.56, 34.82], [4.94, 0.17, 34.55], [2.71, 0.12, 34.54], [6.6, 1.55, 34.27], [5.11, 4.03, 33.62], [7.61, 5.1, 33.38], [4.27, 1.45, 32.95], [2.42, 3.39, 32.76], [9.38, 6.45, 32.33], [1.58, 0.8, 32.09], [7.05, 3.26, 31.46], [8.71, 4.63, 31.16], [3.97, 4.8, 31.13], [7.03, 5.99, 30.86], [5.06, 1.76, 30.36], [2.55, 2.95, 30.07], [9.21, 5.84, 29.43], [0.8, 1.16, 29.15], [7.44, 3.97, 28.83], [4.39, 4.62, 28.19], [2.93, 2.06, 27.63], [7.8, 2.34, 27.38], [5.74, 1.91, 27.65], [2.35, 4.22, 26.28], [7.58, 6.4, 27.27], [1.04, 0.24, 26.61], [6.42, 4.11, 26.41]], "largest_force_eV_per_A": 0.022}, "notes_on_the_results": {"warnings": ["Rb₂PaF₇'s bare levels, and so the dipole, are those of its partly filled plane, and may be far from a real surface's. So may the line-up, where the crystals hardly bond.", "The joined cell has rearranged, moving an atom of F in Rb₂PaF₇ by 1.5 Å, and another search could end elsewhere."]}, "run_times": ["structure search with the learned potential PET-MAD and D3 (132 atoms): 327 s on 16 vCPUs (AMD EPYC).", "r²SCAN+rVV10 potentials and edges of a bulk crystal in our DFT code, 2 runs (12 to 20 atoms): 5 to 20 s each on 16 vCPUs (AMD EPYC).", "HSE06 band edges of a bulk crystal in our DFT code (12 atoms): 31 s on 16 vCPUs (AMD EPYC).", "HSE06 band edges of a bulk crystal in our DFT code (20 atoms): 33 s on 60 vCPUs (Intel Xeon).", "r²SCAN+rVV10 relaxation of a slab in our DFT code, 3 runs (60 to 132 atoms): 259 to 2,191 s each on 16 vCPUs (AMD EPYC).", "r²SCAN+rVV10 single point of a slab in our DFT code, 3 runs (60 to 132 atoms): 100 to 350 s each on 16 vCPUs (AMD EPYC)."]}